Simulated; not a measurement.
{"property": "how strain changes a point defect's energies", "host": "wurtzite AlN", "formula": "AlN", "defect": "B on a site of Al paired with S on a site of N", "symbol": "B_Al–S_N", "method": "Plane-wave PAW DFT, in a supercell of 160 sites with one k-point away from Γ, Gaussian smearing of 0.01 eV and no symmetry, at 0 K and without vibrations, dispersion or spin–orbit coupling. Each charge starts from its own lowest site, structure and spin, which a search of many sites, rebonded shapes and random moves had found in r²SCAN and HSE06, without strain and with an older build. HSE06 relaxed the atoms to 0.005 eV/Å without strain, and to 0.01 at each strain of the series. DD-r²SCAN and r²SCAN each moved the atoms again, without strain. Each method has its own lattice and elastic constants, and its cutoff's middle is 510 eV in HSE06, 570 eV in DD-r²SCAN and 570 eV in r²SCAN. DD-r²SCAN is a dielectric-dependent global hybrid on r²SCAN, whose 23.6% of exact exchange is the inverse of r²SCAN's optical permittivity. G₀W₀ gives only the slope of the host's gap, on r²SCAN's orbitals and lattice and among 6×6×2 k-points, and warned that its gap or screening isn't converged. Each relaxed cell was searched for lower electronic states. A strained one starts from the unstrained structure and magnetic order, so another form may come lower under strain. Dipoles come from the stress less the perfect supercell's, averaged over the defect's own symmetry. Charged formation energies have Kumagai and Oba's correction, with r²SCAN's static permittivity and its slope in the strain. Their dipoles take the band edge's own slope, in place of the program's estimated offset.", "known_error": "Against measurements, and as a share of their mean size, HSE06 missed the volumes of 12 dopants in Si, Ge, GaAs and diamond by 20% on average, the pressure shifts of 16 levels in Si, Ge, GaAs and InP by 19%, and the traceless dipoles of 6 defects in Si and diamond by 26%, with every clear sign right. Most of those levels' shifts are largely the band's own. No other host was checked, and so no oxide or nitride.", "definitions": "Strain and stress are positive in tension. The conventional cell's a lies along x and its b in the plane of x and y, and tensors are listed as xx, yy, zz, yz, xz and xy. The elastic dipole is minus the formation energy's slope in the strain, with the atoms' chemical potentials fixed. The relaxation volume is that energy's slope in the pressure, where 1 Å³ is 6.24 meV/GPa. It's the crystal's change of volume at a fixed number of sites. An atom's listed neighbours are only its nearest, and may leave out bonds that are over about a tenth longer. A charged defect's values depend on where its electrons go, and have the Fermi level tied to the valence band's top unless they name the conduction band. Where a strain splits either edge, dipoles and slopes take its mean, while the series takes the highest valence state and the lowest conduction one. Under biaxial strain the crystal is a film on the named plane with a free face, and under uniaxial stress a bar along the named direction with free sides, both by linear elasticity. Slopes are for the printed orientation under each equivalent plane or direction. The series takes at each sign the one that lowers the energy most, as if the defect could turn. Each charge is oriented and turned by itself, so the difference of two charges' printed slopes needn't be a level's. The values hold only for the printed form and its copies under the host's symmetry. Any form on an unlike site or along an unlike bond (basal instead of along c, or the reverse) wasn't strained, though it can lie close in energy and have slopes of the other sign.", "notes": [], "host_crystal": {"space_group": "P6_3mc", "a_b_c_Å": {"HSE06": [3.105, 3.105, 4.968], "DD-r²SCAN": [3.094, 3.094, 4.951], "r²SCAN": [3.107, 3.107, 4.979]}, "volume_per_atom_Å3": {"HSE06": 10.37, "DD-r²SCAN": 10.26, "r²SCAN": 10.41}, "bulk_modulus_GPa": {"HSE06": 212, "DD-r²SCAN": 220, "r²SCAN": 210}, "elastic_constants_in_HSE06_GPa": {"C11": 406, "C12": 140, "C13": 110, "C33": 381, "C44": 123, "C66": 133}, "band_gap_eV": {"HSE06": 5.62, "DD-r²SCAN": 6.79, "r²SCAN": 4.91}, "gap_under_pressure_meV_per_GPa": {"HSE06": 43.7, "DD-r²SCAN": 43.8, "r²SCAN": 42.1, "G₀W₀": 47.5}, "dipole_to_add_per_unit_charge_for_the_conduction_band_in_HSE06_eV": [12.2, 12.2, 4.4, 0.0, 0.0, 0.0]}, "states": [{"charge": 1, "net_spin_μB": 0, "structure_in_HSE06": {"point_group_within_0.1_Å": "m", "in_words": "One S has 1 B at 2.04 Å and 3 Al at 2.23 to 2.27 Å, and lies 0.18 Å from a site of N, which in the perfect crystal has 4 neighbours at a mean 1.89 Å. One B has 3 N at 1.60 Å and 1 S at 2.04 Å, and lies 0.33 Å from a site of Al, which in the perfect crystal has 4 neighbours at a mean 1.89 Å. The host's other largest moves are Al by 0.35 Å.", "nearest_atoms_Å": ["S -0.83 -0.48 -0.35", "B 0.83 0.48 0.35", "N 2.00 -0.42 -0.27", "N 0.63 0.36 1.93", "N 0.64 1.94 -0.27", "Al -0.98 -2.60 0.31", "Al -2.74 0.45 0.31", "Al -0.99 -0.57 -2.61"]}, "Bader_charges_and_volumes_in_HSE06": "S -1.59 e and 21.9 Å³; B +2.14 e and 2.1 Å³; the perfect host's Al +2.48 e and 3.7 Å³; the perfect host's N -2.48 e and 17.0 Å³", "elastic_dipole_eV": {"HSE06": [1.2, -1.9, 7.3, 1.2, 2.0, 2.6], "DD-r²SCAN": [1.6, -1.5, 7.8, 1.2, 2.1, 2.7], "r²SCAN": [1.7, -1.3, 7.8, 1.2, 2.0, 2.6]}, "relaxation_volume_Å3": {"HSE06": 1.9, "DD-r²SCAN": 2.2, "r²SCAN": 2.3}, "relaxation_volume_with_the_Fermi_level_at_the_conduction_band_Å3": {"HSE06": 8.9, "DD-r²SCAN": 9.2, "r²SCAN": 9.1}, "slopes_of_the_formation_energy": {"meV_per_%_of_biaxial_strain": {"(0 0 1)": {"HSE06": 49, "DD-r²SCAN": 43, "r²SCAN": 39}}, "meV_per_%_of_strain_under_uniaxial_stress": {"[1 0 0], [1 1 0]": {"HSE06": -2, "DD-r²SCAN": -5, "r²SCAN": -6}, "[0 1 0]": {"HSE06": 57, "DD-r²SCAN": 56, "r²SCAN": 53}}}}, {"charge": -1, "net_spin_μB": 0, "structure_in_HSE06": {"point_group_within_0.1_Å": "m", "in_words": "One S has 3 Al at 2.17 to 2.20 Å, and lies on a site of N, which in the perfect crystal has 4 neighbours at a mean 1.89 Å. One B lies between the sites, with 3 N at 1.67 to 1.68 Å and 2 Al at 2.19 to 2.21 Å. A site of Al, which in the perfect crystal has 4 neighbours at a mean 1.89 Å, is empty, with 3 N at 1.76 to 1.78 Å and 1 S at 1.76 Å from its middle.", "nearest_atoms_Å": ["S -1.23 -0.70 -0.46", "B 1.00 0.57 0.37", "N 1.67 -0.71 -0.47", "N 0.24 1.79 -0.47", "N 0.32 0.18 1.86", "Al -1.35 -2.78 0.15", "Al -3.10 0.22 0.15", "Al -1.34 -0.77 -2.66", "Al 3.17 0.28 0.17", "Al 1.84 2.61 0.17"]}, "Bader_charges_and_volumes_in_HSE06": "S -1.65 e and 22.7 Å³; B +0.77 e and 6.2 Å³", "elastic_dipole_eV": {"HSE06": [15.2, 8.9, 3.7, 2.5, 4.3, 5.5], "DD-r²SCAN": [16.1, 9.6, 4.5, 2.5, 4.4, 5.6], "r²SCAN": [15.5, 9.3, 4.2, 2.4, 4.2, 5.4]}, "relaxation_volume_Å3": {"HSE06": 6.7, "DD-r²SCAN": 7.1, "r²SCAN": 7.1}, "relaxation_volume_with_the_Fermi_level_at_the_conduction_band_Å3": {"HSE06": -0.3, "DD-r²SCAN": 0.1, "r²SCAN": 0.4}, "slopes_of_the_formation_energy": {"meV_per_%_of_biaxial_strain": {"(0 0 1)": {"HSE06": -219, "DD-r²SCAN": -232, "r²SCAN": -225}}, "meV_per_%_of_strain_under_uniaxial_stress": {"[1 0 0], [1 1 0]": {"HSE06": -118, "DD-r²SCAN": -124, "r²SCAN": -120}, "[0 1 0]": {"HSE06": 4, "DD-r²SCAN": 1, "r²SCAN": 0}}}}], "levels": [{"transition": "(+1/-1)", "above_the_valence_band_eV": {"HSE06": 5.12, "DD-r²SCAN": 5.71, "r²SCAN": 4.53}, "growth_of_its_distance_from_the_valence_band_meV_per_GPa": {"HSE06": 15, "DD-r²SCAN": 15, "r²SCAN": 15}, "growth_of_its_distance_from_the_conduction_band_meV_per_GPa": {"HSE06": 29, "DD-r²SCAN": 28, "r²SCAN": 27}}], "agreement_of_the_methods": "Each of the defect's volumes and slopes has 3 methods. Of the 9 that aren't close to zero, they agree on every sign, and their range is a median 5% of the largest size. They agree on the order of the charges' volumes.", "series_in_HSE06": {"hydrostatic_pressure": {"volume_change_%": [-1.5, 0.0, 1.5], "pressure_GPa": [3.27, 0.0, -3.08], "band_gap_eV": [5.761, 5.623, 5.485], "charge_+1": {"change_in_formation_energy_meV": [38, 0, -38], "the_same_at_the_conduction_band_meV": [177, 0, -176], "mean_distance_from_S_to_its_1_nearest_B_Å": [2.025, 2.039, 2.055], "mean_distance_from_B_to_its_3_nearest_N_Å": [1.59, 1.597, 1.603]}, "charge_-1": {"change_in_formation_energy_meV": [131, 0, -134], "mean_distance_from_S_to_its_3_nearest_Al_Å": [2.173, 2.181, 2.19], "mean_distance_from_B_to_its_3_nearest_N_Å": [1.662, 1.672, 1.682]}, "(+1/-1)_above_the_valence_band_eV": [5.166, 5.12, 5.071]}, "biaxial_strain_on_(0 0 1)": {"strain_%": [-2.0, -1.0, 0.0, 1.0, 2.0], "stress_GPa": [-10.51, -5.05, 0.0, 4.65, 8.92], "volume_change_per_unit_strain": 1.42, "band_gap_eV": [6.014, 5.84, 5.623, 5.405, 5.189], "rise_of_the_valence_top_beyond_its_mean_slope_meV": [28, -2, 0, -4, -15], "charge_+1": {"change_in_formation_energy_meV": [-76, -52, 0, 42, 72], "the_same_at_the_conduction_band_meV": [316, 165, 0, -176, -361], "mean_distance_from_S_to_its_1_nearest_B_Å": [1.996, 2.017, 2.039, 2.065, 2.092], "mean_distance_from_B_to_its_3_nearest_N_Å": [1.59, 1.593, 1.597, 1.6, 1.602]}, "charge_-1": {"change_in_formation_energy_meV": [386, 215, 0, -220, -445], "mean_distance_from_S_to_its_3_nearest_Al_Å": [2.162, 2.172, 2.181, 2.191, 2.201], "mean_distance_from_B_to_its_3_nearest_N_Å": [1.657, 1.665, 1.672, 1.68, 1.687]}, "(+1/-1)_above_the_valence_band_eV": [5.35, 5.253, 5.12, 4.988, 4.861]}, "uniaxial_stress_along_[1 0 0]_unless_another_is_named": {"strain_%": [-1.0, 0.0, 1.0], "stress_GPa": [-3.53, 0.0, 3.35], "volume_change_per_unit_strain": 0.51, "band_gap_eV": [5.698, 5.623, 5.544], "charge_+1": {"direction": ["[0 1 0]", null, "[1 0 0]"], "change_in_formation_energy_meV": [-58, 0, -3], "the_same_at_the_conduction_band_meV": [18, 0, -82], "mean_distance_from_S_to_its_1_nearest_B_Å": [2.042, 2.039, 2.054], "mean_distance_from_B_to_its_3_nearest_N_Å": [1.592, 1.597, 1.596]}, "charge_-1": {"direction": ["[0 1 0]", null, "[1 0 0]"], "change_in_formation_energy_meV": [-7, 0, -119], "mean_distance_from_S_to_its_3_nearest_Al_Å": [2.179, 2.181, 2.185], "mean_distance_from_B_to_its_3_nearest_N_Å": [1.667, 1.672, 1.673]}, "(+1/-1)_above_the_valence_band_eV": [5.145, 5.12, 5.062]}}, "run_times": ["HSE06 relaxation and search for lower states of the perfect supercell, in the DFT code (160 atoms): 27 s on one H200.", "HSE06 relaxation and search for lower states, in the DFT code, 2 runs (160 atoms): 23 to 25 s each on one H100.", "HSE06 relaxations and searches for lower states under strain of the perfect supercell, in the DFT code, 3 runs (160 atoms): 37 to 61 s each on one H200.", "HSE06 relaxations and searches for lower states under strain of the perfect supercell, in the DFT code (160 atoms): 39 s on one H100.", "HSE06 relaxations and searches for lower states under strain, in the DFT code, 2 runs (160 atoms): 127 to 143 s each on one H100.", "DD-r²SCAN relaxation and search for lower states of the perfect supercell, in the DFT code (160 atoms): 27 s on one H200.", "DD-r²SCAN relaxation and search for lower states, in the DFT code, 2 runs (160 atoms): 29 to 31 s each on one H100.", "r²SCAN relaxation and search for lower states of the perfect supercell, in the DFT code (160 atoms): 79 s on 8 vCPUs (AMD EPYC).", "r²SCAN relaxation and search for lower states, in the DFT code, 2 runs (160 atoms): 119 to 151 s each on 8 vCPUs (AMD EPYC 9755)."]}